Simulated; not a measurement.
{"formula": "VMo2B4", "space_group": "Immm", "property": "Bader charges", "method": {"name": "r²SCAN, with Bader's analysis of the density", "program": "our DFT code", "known_error": "In our tests on over 100 crystals, our DFT code's and VASP's mean charges of an element differed by 0.01 e in the median, and by about 0.3 e at most, in perchlorates, where our DFT code's match a calculation with all the electrons."}, "notes": ["Sites are numbered by element in the order of the structure's list, and are given only where an element's atoms differ by 0.05 e or more.", "A Bader charge is not an oxidation state: in a salt it's usually smaller, and in an alloy it also counts how the atoms share the space.", "Our own script averages the atoms' charges, and gives any maximum of the density on a bond between two like atoms of a non-metal or metalloid to those atoms.", "Electrons between the atoms, as in an electride, count as an atom's unless the density has a maximum there."], "caution": "The crystal's structure or ground state is in some doubt; see the notes after the results.", "structure": {"cell": {"a": 3.042, "b": 3.094, "c": 13.746}, "sites": [["V", "2a", 0, 0, 0], ["Mo", "4j", 0.5, 0, 0.1847], ["B", "4i", 0, 0, 0.4375], ["B", "4j", 0.5, 0, 0.37]], "relaxed_in": "r²SCAN", "starting_structure": "a guess, made by putting other elements into a structure that a learned potential had relaxed, and scaling its cell"}, "values": {"mean_charges_e": {"V": 1.33, "Mo": 0.71, "B": -0.69}, "charges_of_unlike_sites_e": {"B1": -0.65, "B2": -0.72}, "mean_basin_volumes_Å3": {"V": 8.2, "Mo": 12.5, "B": 7.9}}, "ground_state": {"method": "r²SCAN", "program": "our DFT code", "energy_above_hull_meV_per_atom": 24, "magnetic_order": "antiferromagnetic", "kind_of_order_is_decided_in_this_method": false}, "notes_on_the_results": {"notes": ["The remaining notes are on the crystal's structure and ground state.", "The magnetic order is undecided, since the lowest states are too close to rank with confidence. Only some starts reach its moments, and DFT often gives such a metal moments that the real one lacks, so this one's may not be real."]}, "run_times": {"this_property": ["Our DFT code, r²SCAN single point with Bader charges (14 atoms, 800 k-points, spin-polarised): 47 s on 16 vCPUs (AMD EPYC)."]}}